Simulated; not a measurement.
{"formula": "Fr4AlSbCl12", "space_group": "P4/mmm", "property": "relaxed structure and formation energy", "method": {"name": "r²SCAN+rVV10", "program": "dft", "known_error": "On compounds with a large volume per atom in our tests, it missed measured formation enthalpies by 0.06 eV per atom and volumes by 1.7% on average."}, "notes": ["The values with spin–orbit coupling rest on a further run, with no atom moved. All the others leave it out.", "The hull is built from a list of measured and predicted phases of these elements, in the same method. Most of those were relaxed by a learned potential and then loosely by DFT, which in a few left the potential's cell as it was.", "A label such as Cl1 counts that element's sites, in the structure's order.", "Our list of phases has no other structure of this formula, so none was compared.", "Nearly all the compounds of Fr from which the hull is built are copies of like elements' compounds, so a missing competing phase is likelier than usual.", "Francium has no stable isotope, so this crystal is radioactive."], "caution": "Some of these results are doubtful; see the notes after them.", "structure": {"cell": {"a": 7.333, "c": 10.324}, "sites": [["Fr", "4i", 0, 0.5, 0.2292], ["Al", "1a", 0, 0, 0], ["Sb", "1d", 0.5, 0.5, 0.5], ["Cl", "2g", 0, 0, 0.2289], ["Cl", "2h", 0.5, 0.5, 0.2679], ["Cl", "4j", 0.2264, 0.2264, 0], ["Cl", "4k", 0.2688, 0.2688, 0.5]], "relaxed_in": "r²SCAN+rVV10", "before_relaxation": {"source": "a guess, made by putting other elements into a known structure and scaling its cell", "space_group": "P4/mmm", "cell": {"a": 7.297, "c": 10.126}, "sites": [["Fr", "4i", 0, 0.5, 0.2193], ["Al", "1a", 0, 0, 0], ["Sb", "1d", 0.5, 0.5, 0.5], ["Cl", "2g", 0, 0, 0.2486], ["Cl", "2h", 0.5, 0.5, 0.266], ["Cl", "4j", 0.2431, 0.2431, 0], ["Cl", "4k", 0.2703, 0.2703, 0.5]]}}, "values": {"formation_energy_eV_per_atom": -1.838, "energy_above_hull_meV_per_atom": 0, "band_gap_eV": 0.97, "density_g_per_cm3": 4.39, "volume_Å3_per_atom": 30.84, "magnetic_order": "none", "formation_energy_with_spin_orbit_eV_per_atom": -1.836, "band_gap_with_spin_orbit_eV": 0.98, "dimensions_of_bonding": 3, "is_polar": false, "nearest_neighbours_Å": {"Al–Cl": 2.35, "Sb–Cl": 2.4, "Fr–Cl": 3.52}, "neighbours": {"Fr": "12 Cl at 3.52 to 3.82 Å [FrCl₁₂ cuboctahedron]", "Al": "6 Cl (4 at 2.35 and 2 at 2.36 Å) [AlCl₆ octahedron]", "Sb": "6 Cl at 2.40 Å [SbCl₆ octahedron]", "Cl1 and Cl3": "1 Al at 2.35 to 2.36 Å and 4 Fr at 3.52 to 3.67 Å", "Cl2 and Cl4": "1 Sb at 2.40 Å and 4 Fr at 3.69 to 3.82 Å"}, "lowest_mixture_of_other_formulas": [{"formula": "FrSbCl6", "space_group": "C2/c", "share_of_atoms": 0.444, "formation_energy_eV_per_atom": -1.378, "structure_is_by_analogy": true}, {"formula": "FrAlCl4", "space_group": "Pnma", "share_of_atoms": 0.333, "formation_energy_eV_per_atom": -2.123, "structure_is_by_analogy": true}, {"formula": "FrCl", "space_group": "Pm-3m", "share_of_atoms": 0.222, "formation_energy_eV_per_atom": -2.266, "structure_is_by_analogy": true}], "energy_above_that_mixture_meV_per_atom": -15}, "notes_on_the_results": {"notes": ["DFT reaches this structure both by itself and after a learned potential has taken the relaxation's first steps. No distortion of lower symmetry was looked for, except any that an order of spins or orbitals brings, so the crystal may be unstable against one.", "The formation energy is relative to bcc Fr (a calculated form, as the solid has never been made), fcc Al, rhombohedral Sb and Cl₂ molecules.", "No moments survive from a start with parallel spins.", "Whether the band gap is direct is left open, since the calculated cell is nearly 4 copies of a smaller one, whose bands it folds together.", "At its size, the gap in r²SCAN+rVV10 is typically 20 to 40% too narrow, by our tests, and can be under half the real one."]}, "run_times": {"relaxation_and_ground_state": ["The learned potential PET-MAD, first guess at the structure, which DFT may not use (18 atoms): 13 s on 4 vCPUs (AMD EPYC).", "r²SCAN+rVV10 single point, 4 runs (18 atoms): from 71 s (36 k-points) to 2.9 min (36 k-points, spin-polarised) on 4 vCPUs (Intel Xeon), summing to 7.7 min.", "r²SCAN+rVV10 relaxation, 3 runs (18 atoms): from 25 s (3×3×3 k-mesh, 2 steps) to 1.7 min (36 k-points, 5 steps) on 16 vCPUs (Intel Xeon), summing to 2.9 min.", "r²SCAN+rVV10 single point with band energies, 2 runs (18 atoms, 36 k-points): 20 s (bands at 45 k-points) and 27 s (bands at 13 k-points) on 16 vCPUs (Intel Xeon).", "r²SCAN+rVV10 single point with band energies (18 atoms, 36 k-points, bands at 5 k-points): 38 s on 4 vCPUs (Intel Xeon).", "r²SCAN+rVV10+SOC single point with band energies (18 atoms, 36 k-points, bands at 9 k-points): 3.0 min on 16 vCPUs (Intel Xeon).", "Together these used 2.4 vCPU-hours."]}}